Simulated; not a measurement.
{"title": "A molecule parts over two of the surface's atoms (the etchant: HBr; the proton's relay: none; the surface: bare tetragonal SrTiO₃(001), TiO₂-ended; the earlier steps: 2 × HBr on one Ti; the atoms to which its halves are drawn: Ti and O)", "sort": "a molecule parts over two of the surface's atoms", "series": [{"series": "A molecule parts over two of the surface's atoms (the etchant: HBr; the proton's relay: none; the earlier steps: 2 × HBr on one cation; the atoms to which its halves are drawn: a cation and O)", "what_changes": "the surface and its site", "here": "bare tetragonal SrTiO₃(001), TiO₂-ended; Ti and O"}, {"series": "A molecule parts over two of the surface's atoms (the etchant: HBr; the proton's relay: none; the surface: bare tetragonal SrTiO₃(001), TiO₂-ended; the atoms to which its halves are drawn: Ti and O; the earlier steps' gas: HBr)", "what_changes": "the number of earlier steps on that atom", "here": "2"}, {"series": "A molecule parts over two of the surface's atoms (the etchant: HX; the proton's relay: none; the surface: bare tetragonal SrTiO₃(001), TiO₂-ended; the earlier steps: 2 × HX on one Ti; the atoms to which its halves are drawn: Ti and O)", "what_changes": "the halogen X", "here": "Br"}], "method": "The structures were to be converged with r²SCAN+rVV10 on a slab, in the DFT code, after any search for them with a learned potential.", "no_result": "The step wasn't searched, since the product of the earlier step *TiBr + *O + HBr(g) → *TiBr–Br + *O–H rearranged as it relaxed. ", "run_times": ["search for the lowest product with the learned potential PET-MAD and D3(BJ), 3 runs (106 to 108 atoms): 444 to 697 s each on 16 vCPUs (AMD EPYC, Intel Xeon).", "r²SCAN+rVV10 relaxation, with the learned potential PET-MAD choosing the steps, 7 runs (104 to 108 atoms): 68 to 199 s each on 16 vCPUs (AMD EPYC, Intel Xeon).", "r²SCAN+rVV10 single point, with a search for lower electronic states, 7 runs (104 to 108 atoms): 206 to 407 s each on 16 vCPUs (AMD EPYC, Intel Xeon).", "r²SCAN+rVV10 relaxation of a molecule in the DFT code, with the learned potential PET-MAD choosing the steps (2 atoms): 13 s on 8 vCPUs (AMD EPYC).", "r²SCAN+rVV10 single point of a molecule in the DFT code, with a search for lower electronic states (2 atoms): 16 s on 8 vCPUs (AMD EPYC)."]}